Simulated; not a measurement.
{"series": "Ordered monolayers: R = 1H,1H,2H,2H-perfluorodecyl; bare tetragonal W₂N(001), of the β-Mo₂N type, with an N-rich top layer; 3.64 molecules per nm²", "what_changes": "the head", "about": "These values are gathered from the members' own records, and the series may have further members that aren't given here. A pair of members is compared in the methods that have both. The methods disagree on it if two put it in opposite orders, each by more than any stated margin, and it's otherwise too close to tell if one is within that margin. Signs are counted likewise. A percentage is null where the mean size is within the margin. Agreement between methods doesn't show that they're right.", "quantities": [{"quantity": "the energy of the equation, per molecule, in eV", "methods_and_checks": ["Plane-wave PAW DFT in VASP 6.6.1, at 0 K with no vibrations. rev-vdW-DF2 relaxed the structures, and r²SCAN+rVV10, optB88-vdW and BEEF-vdW are single points on those. These calculations missed our marks against measured monolayers, as their changes of work function are off by 69 to 87%, mostly too negative, and their energies are unchecked. A second, harder search of 55 random layers found a packing over 0.1 eV lower for 3 of them, by up to 0.3 eV (16%). It moved their changes of work function, which depend strongly on the packing, by about 0.14 eV (12%) on average, and by up to 1.6 eV."], "members": [{"member": "R–COOH → RCOO* + ½ H₂", "rev-vdW-DF2": -3.14, "r²SCAN+rVV10": -3.68, "optB88-vdW": -3.73, "BEEF-vdW": -3.06}, {"member": "R–NH₂ → RNH₂*", "rev-vdW-DF2": -1.96, "r²SCAN+rVV10": -2.32, "optB88-vdW": -2.46, "BEEF-vdW": -1.74}, {"member": "R–PO(OH)₂ → RPO₃H* + ½ H₂", "rev-vdW-DF2": -3.79, "r²SCAN+rVV10": -4.26, "optB88-vdW": -4.33, "BEEF-vdW": -3.48}, {"member": "R–SH → RS* + ½ H₂", "rev-vdW-DF2": -2.42, "r²SCAN+rVV10": -2.74, "optB88-vdW": -2.91, "BEEF-vdW": -2.27}], "agreement": {"margin": 0.1, "all methods": {"on_each_member's_sign": {"agree": 4, "disagree": 0}, "on_each_pair's_order": {"agree": 6, "disagree": 0}}, "r²SCAN+rVV10 against rev-vdW-DF2": {"on_each_member's_sign": {"agree": 4, "disagree": 0}, "on_each_pair's_order": {"agree": 6, "disagree": 0}, "mean_difference": -0.422, "mean_absolute_difference_as_percent_of_the_mean_size": 14.9, "mean_absolute_difference_in_changes_between_members_as_percent_of_their_mean_size": 12.4}, "optB88-vdW against rev-vdW-DF2": {"on_each_member's_sign": {"agree": 4, "disagree": 0}, "on_each_pair's_order": {"agree": 6, "disagree": 0}, "mean_difference": -0.53, "mean_absolute_difference_as_percent_of_the_mean_size": 18.7, "mean_absolute_difference_in_changes_between_members_as_percent_of_their_mean_size": 5.5}, "BEEF-vdW against rev-vdW-DF2": {"on_each_member's_sign": {"agree": 4, "disagree": 0}, "on_each_pair's_order": {"agree": 6, "disagree": 0}, "mean_difference": 0.19, "mean_absolute_difference_as_percent_of_the_mean_size": 6.7, "mean_absolute_difference_in_changes_between_members_as_percent_of_their_mean_size": 12.2}}}, {"quantity": "the change of work function, in eV", "methods_and_checks": ["Plane-wave PAW DFT in VASP 6.6.1, at 0 K with no vibrations. rev-vdW-DF2 relaxed the structures, and r²SCAN+rVV10, optB88-vdW and BEEF-vdW are single points on those. These calculations missed our marks against measured monolayers, as their changes of work function are off by 69 to 87%, mostly too negative, and their energies are unchecked. A second, harder search of 55 random layers found a packing over 0.1 eV lower for 3 of them, by up to 0.3 eV (16%). It moved their changes of work function, which depend strongly on the packing, by about 0.14 eV (12%) on average, and by up to 1.6 eV."], "members": [{"member": "R–COOH → RCOO* + ½ H₂", "rev-vdW-DF2": 1.14, "r²SCAN+rVV10": 1.29, "optB88-vdW": 1.2, "BEEF-vdW": 1.3}, {"member": "R–NH₂ → RNH₂*", "rev-vdW-DF2": -0.94, "r²SCAN+rVV10": -0.88, "optB88-vdW": -0.94, "BEEF-vdW": -0.88}, {"member": "R–PO(OH)₂ → RPO₃H* + ½ H₂", "rev-vdW-DF2": 0.91, "r²SCAN+rVV10": 1.1, "optB88-vdW": 0.95, "BEEF-vdW": 1.04}, {"member": "R–SH → RS* + ½ H₂", "rev-vdW-DF2": 1.03, "r²SCAN+rVV10": 1.24, "optB88-vdW": 1.08, "BEEF-vdW": 1.17}], "agreement": {"margin": 0.3, "all methods": {"on_each_member's_sign": {"agree": 4, "disagree": 0}, "on_each_pair's_order": {"agree": 3, "disagree": 0, "too_close_to_tell": 3}}, "r²SCAN+rVV10 against rev-vdW-DF2": {"on_each_member's_sign": {"agree": 4, "disagree": 0}, "on_each_pair's_order": {"agree": 3, "disagree": 0, "too_close_to_tell": 3}, "mean_difference": 0.153, "mean_absolute_difference_as_percent_of_the_mean_size": 15.2, "mean_absolute_difference_in_changes_between_members_as_percent_of_their_mean_size": 7.7}, "optB88-vdW against rev-vdW-DF2": {"on_each_member's_sign": {"agree": 4, "disagree": 0}, "on_each_pair's_order": {"agree": 3, "disagree": 0, "too_close_to_tell": 3}, "mean_difference": 0.0375, "mean_absolute_difference_as_percent_of_the_mean_size": 3.7, "mean_absolute_difference_in_changes_between_members_as_percent_of_their_mean_size": 3.0}, "BEEF-vdW against rev-vdW-DF2": {"on_each_member's_sign": {"agree": 4, "disagree": 0}, "on_each_pair's_order": {"agree": 3, "disagree": 0, "too_close_to_tell": 3}, "mean_difference": 0.122, "mean_absolute_difference_as_percent_of_the_mean_size": 12.2, "mean_absolute_difference_in_changes_between_members_as_percent_of_their_mean_size": 4.9}}}]}